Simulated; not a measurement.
{"formula": "Sr6Ir(CN2)2N3", "space_group": "P2_12_12", "property": "magnetic ordering temperature, exchange couplings and magnons", "method": {"name": "r²SCAN linear response, with a classical Monte Carlo", "program": "The DFT code and UppASD 6.0.2"}, "notes": ["The spins are turned slightly, with all the electrons free to relax, and the energy is mapped on E = −Σ J e·e over pairs of unit vectors, so a positive J favours parallel spins.", "The Curie–Weiss temperature is much rougher than an ordering temperature, and can have the wrong sign where couplings compete.", "A coupling's neighbours are the number of such pairs that an atom of its first site has, on average.", "With the same couplings, quantum spins S would have mean-field and Curie–Weiss temperatures (S + 1)/S times as large as these classical ones.", "An element's sites are numbered as they come in the structure.", "The values leave out spin–orbit coupling.", "The remaining notes are on the crystal's structure and ground state.", "With spin–orbit coupling a gap in r²SCAN is usually too narrow, so it needn't be nearer the real one than the gap without.", "The magnetic orders were compared without spin–orbit coupling, which is strong on Ir, and can change which is lowest.", "r²SCAN can choose the wrong magnetic order, or give one to a crystal that really has none."], "caution": "Some of these results are doubtful; see the notes after them.", "structure": {"cell": {"a": 9.947, "b": 14.644, "c": 3.866}, "sites": [["Sr", "4c", 0.0698, 0.3898, 0.4423], ["Sr", "4c", 0.0938, 0.836, 0.9918], ["Sr", "4c", 0.2444, 0.5591, 0.9437], ["Ir", "2a", 0, 0, 0.5196], ["C", "4c", 0.2287, 0.2212, 0.6825], ["N", "2b", 0, 0.5, 0.9366], ["N", "4c", 0.1348, 0.2483, 0.8619], ["N", "4c", 0.1691, 0.6948, 0.4689], ["N", "4c", 0.1772, 0.9444, 0.5266]], "relaxed_in": "r²SCAN", "starting_structure": "a guess, made by putting other elements into another crystal's structure, and relaxing or resizing it with learned potentials"}, "values": {"neel_temperature_K": 9.7, "mean_field_temperature_K": 91, "curie_weiss_temperature_K": -88, "model_keeps_the_order": true, "magnon_bandwidth_meV": null, "mean_spins_with_what_they_induce_μB": {"Ir": 1.89}, "chief_couplings": [{"pair": "Ir–Ir", "distance_Å": 3.87, "neighbours": 2, "spins": "opposed", "J_meV": -11.3}, {"pair": "Ir–Ir", "distance_Å": 7.73, "neighbours": 2, "spins": "parallel", "J_meV": 0.41}, {"pair": "Ir–Ir", "distance_Å": 9.6, "neighbours": 4, "spins": "opposed", "J_meV": -0.04}, {"pair": "Ir–Ir", "distance_Å": 9.95, "neighbours": 2, "spins": "parallel", "J_meV": -0.36}]}, "ground_state": {"method": "r²SCAN", "program": "dft", "energy_above_hull_meV_per_atom": 0, "magnetic_order": "antiferromagnetic"}, "notes_on_the_results": {"notes": ["In this calculation it is an insulator. The moment on N4 (0.35 μB) counts as induced, and not as a spin. Induced moments are by Hirshfeld's partitioning.", "All of one atom's couplings add up to: Ir +23.5 meV. In such a sum each counts as positive where it favours this order. The model fades them out between 7 and 14 Å, and each sum is of the faded ones, though the chief couplings are given whole. In the model, parallel spins lie 23 meV per spin above this order, with the structure held.", "Cooled in UppASD, the model ends in a spiral or canted state, 0.10 meV per spin below this order. That gain is only 0.8% of the cooled state's energy. In that state the Ir–Ir pairs at 9.95 Å that are parallel in this order have a mean cosine of −0.81, and the Ir–Ir pairs at 10.67 Å that are opposed in this order have a mean cosine of +0.81. It differs only in how its layers are stacked, so it counts as the same.", "In one direction its order has next to no stiffness, since its layers or chains are hardly coupled or since couplings cancel, and a lone layer or chain of such spins never quite orders. So the Monte Carlo's figure is only an estimate: the temperature at which the order spreads across the finite sample that was simulated, or across one of its layers. Whether and where the real crystal orders would depend on its anisotropy and on quantum fluctuations, which are left out.", "Since this order isn't stable in the model, it has no magnons.", "The response is on a k-mesh of 16 points, with a smearing of 0.05 eV.", "Moments on 4d and 5d elements, here Ir, often shrink when they're turned far, which this model leaves out.", "The remaining notes are on the crystal's structure and ground state.", "The ground state's band edges weren't searched for again with spin–orbit coupling, so its gap with that may be too wide.", "Without a U, the gap in r²SCAN of a compound with moments on an open d shell can be several times too narrow."]}, "run_times": {"this_property": ["r²SCAN single point (64 atoms, 18 k-points, spin-polarised, light settings): 26 s on 16 vCPUs (AMD EPYC).", "r²SCAN single point with exchange couplings (64 atoms, 16 k-points, spin-polarised): 12 min on 60 vCPUs (Intel Xeon).", "UppASD, classical Heisenberg Monte Carlo temperature scan with the model's ground state (4 spins and 72 couplings per cell, supercells of some thousands of spins): 2.9 min on 2 vCPUs (AMD EPYC).", "UppASD, classical Heisenberg Monte Carlo temperature scan with the model's ground state, repeated with runs 16 times as long (4 spins and 72 couplings per cell, supercells of some thousands of spins): 10 min on 4 vCPUs (AMD EPYC).", "Together these used 13 vCPU-hours."]}}